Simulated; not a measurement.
{"property": "how strain changes a point defect's energies", "host": "zircon-type HfSiO4", "formula": "HfSiO4", "defect": "a vacancy of O paired with an interstitial H", "symbol": "v_O–H_i", "method": "Plane-wave PAW DFT, in a supercell of 180 sites with one k-point away from Γ, Gaussian smearing of 0.01 eV and no symmetry, at 0 K and without vibrations, dispersion or spin–orbit coupling. Each charge starts from its own lowest site, structure and spin, which a search of many sites, rebonded shapes and random moves had found in r²SCAN and HSE06, without strain and with an older build. HSE06 relaxed the atoms to 0.005 eV/Å without strain, and to 0.01 at each strain of the series. DD-r²SCAN and r²SCAN each moved the atoms again, without strain. Each method has its own lattice and elastic constants, and its cutoff's middle is 510 eV in HSE06, 570 eV in DD-r²SCAN and 570 eV in r²SCAN. DD-r²SCAN is a dielectric-dependent global hybrid on r²SCAN, whose 26.9% of exact exchange is the inverse of r²SCAN's optical permittivity. Each relaxed cell was searched for lower electronic states, with an open shell's net spin held. A strained one starts from the unstrained structure and magnetic order, so another form may come lower under strain. Dipoles come from the stress less the perfect supercell's, averaged over the defect's own symmetry. Charged formation energies have Kumagai and Oba's correction, with r²SCAN's static permittivity and its slope in the strain. Their dipoles take the band edge's own slope, in place of the program's estimated offset.", "known_error": "Against measurements, and as a share of their mean size, HSE06 missed the volumes of 12 dopants in Si, Ge, GaAs and diamond by 20% on average, the pressure shifts of 16 levels in Si, Ge, GaAs and InP by 19%, and the traceless dipoles of 6 defects in Si and diamond by 26%, with every clear sign right. Most of those levels' shifts are largely the band's own. No other host was checked, and so no oxide or nitride.", "definitions": "Strain and stress are positive in tension. The conventional cell's a lies along x and its b in the plane of x and y, and tensors are listed as xx, yy, zz, yz, xz and xy. The elastic dipole is minus the formation energy's slope in the strain, with the atoms' chemical potentials fixed. The relaxation volume is that energy's slope in the pressure, where 1 Å³ is 6.24 meV/GPa. It's the crystal's change of volume at a fixed number of sites. An atom's listed neighbours are only its nearest, and may leave out bonds that are over about a tenth longer. So these volumes and the series leave out the new site that a vacancy's atom may take elsewhere, which its formation volume and enthalpy would include. A charged defect's values depend on where its electrons go, and have the Fermi level tied to the valence band's top unless they name the conduction band. Where a strain splits either edge, dipoles and slopes take its mean, while the series takes the highest valence state and the lowest conduction one. Under biaxial strain the crystal is a film on the named plane with a free face, and under uniaxial stress a bar along the named direction with free sides, both by linear elasticity. Slopes are for the printed orientation under each equivalent plane or direction. The series takes at each sign the one that lowers the energy most, as if the defect could turn. Each charge is oriented and turned by itself, so the difference of two charges' printed slopes needn't be a level's. The values hold only for the printed form and its copies under the host's symmetry. Any form on an unlike site or along an unlike bond wasn't strained, though it can lie close in energy and have slopes of the other sign.", "notes": ["By the search it can also take the charge +1 and +3, at which it wasn't strained.", "All the methods share a supercell and k-point that needn't have the host's symmetry. Where an unpaired electron has nearly equal orbitals to choose from, that can pick one or turn the dipole.", "In DD-r²SCAN the program doubted the state or energy of the charge -2 (lost_charge_order).", "At some strains the program doubted the state or energy of the charge -2 (lost_charge_order)."], "host_crystal": {"space_group": "I4_1/amd", "a_b_c_Å": {"HSE06": [6.591, 6.591, 5.958], "DD-r²SCAN": [6.552, 6.552, 5.937], "r²SCAN": [6.581, 6.581, 5.971]}, "volume_per_atom_Å3": {"HSE06": 10.78, "DD-r²SCAN": 10.62, "r²SCAN": 10.78}, "bulk_modulus_GPa": {"HSE06": 231, "DD-r²SCAN": 248, "r²SCAN": 235}, "elastic_constants_in_HSE06_GPa": {"C11": 438, "C12": 66, "C13": 155, "C33": 507, "C44": 116, "C66": 53}, "band_gap_eV": {"HSE06": 7.24, "DD-r²SCAN": 8.67, "r²SCAN": 5.99}, "gap_under_pressure_meV_per_GPa": {"HSE06": 24.6, "DD-r²SCAN": 24.3, "r²SCAN": 24.8}, "dipole_to_add_per_unit_charge_for_the_conduction_band_in_HSE06_eV": [5.8, 5.8, 5.3, 0.0, 0.0, 0.0]}, "states": [{"charge": -1, "net_spin_μB": 0, "structure_in_HSE06": {"point_group_within_0.1_Å": "1", "in_words": "One H lies between the sites, with 2 Hf at 1.92 to 2.02 Å, 2 O at 2.17 to 2.18 Å and 1 Si at 2.21 Å. A site of O, which in the perfect crystal has 3 neighbours at a mean 2.00 Å, is empty, with 1 Si at 1.38 Å, 1 Hf at 1.82 Å and 1 Hf at 2.25 Å from its middle. The host's other largest moves are Si by 0.35 Å and Hf by 0.30 Å.", "nearest_atoms_Å": ["H 0.06 -0.46 0.31", "Si -0.95 0.59 -1.35", "Hf 1.73 0.45 0.03", "Hf -1.24 0.39 1.60", "O -1.43 -1.71 1.26", "O 0.80 0.61 2.06"]}, "Bader_charges_and_volumes_in_HSE06": "H -0.54 e and 5.9 Å³; the perfect host's Hf +2.85 e and 9.4 Å³; the perfect host's O -1.54 e and 13.1 Å³; the perfect host's Si +3.30 e and 2.8 Å³", "elastic_dipole_eV": {"HSE06": [-8.5, 1.9, 3.0, -3.3, -0.5, 0.7], "DD-r²SCAN": [-9.3, 1.8, 2.9, -3.5, -0.7, 0.8], "r²SCAN": [-8.7, 1.9, 2.8, -3.4, -0.6, 0.7]}, "relaxation_volume_Å3": {"HSE06": -1.3, "DD-r²SCAN": -1.4, "r²SCAN": -1.4}, "relaxation_volume_with_the_Fermi_level_at_the_conduction_band_Å3": {"HSE06": -5.3, "DD-r²SCAN": -5.3, "r²SCAN": -5.3}, "slopes_of_the_formation_energy": {"meV_per_%_of_biaxial_strain": {"(0 0 1)": {"HSE06": 85, "DD-r²SCAN": 93, "r²SCAN": 86}}, "meV_per_%_of_strain_under_uniaxial_stress": {"[1 0 0]": {"HSE06": 95, "DD-r²SCAN": 103, "r²SCAN": 97}, "[0 1 0]": {"HSE06": -14, "DD-r²SCAN": -15, "r²SCAN": -15}}}}, {"charge": -2, "net_spin_μB": 1, "structure_in_HSE06": {"point_group_within_0.04_Å": "1", "in_words": "One H lies between the sites, with 1 Hf at 1.86 Å, 1 Si at 2.01 Å, 1 Hf at 2.02 Å and 1 O at 2.10 Å. A site of O, which in the perfect crystal has 3 neighbours at a mean 2.00 Å, is empty, with 1 Si at 1.35 Å, 1 Hf at 1.53 Å and 1 Hf at 2.21 Å from its middle. The host's other largest moves are Hf by 0.60 Å and Si by 0.36 Å. The largest moments, in μB, are 0.41 on Hf, 0.22 on Hf and 0.10 on Si.", "nearest_atoms_Å": ["H -0.03 -0.49 0.24", "Si -0.84 0.57 -1.27", "Hf 1.54 0.49 0.01", "Hf -1.13 0.46 1.64", "O -1.35 -1.69 1.34"]}, "Bader_charges_and_volumes_in_HSE06": "H -0.57 e and 5.6 Å³", "elastic_dipole_eV": {"HSE06": [-2.1, 5.1, 10.0, -2.4, -0.3, 0.5], "DD-r²SCAN": [-3.1, 5.2, 9.8, -2.5, -0.5, 0.5], "r²SCAN": [-3.0, 4.9, 9.2, -2.4, -0.5, 0.4]}, "relaxation_volume_Å3": {"HSE06": 2.3, "DD-r²SCAN": 2.0, "r²SCAN": 1.9}, "relaxation_volume_with_the_Fermi_level_at_the_conduction_band_Å3": {"HSE06": -5.6, "DD-r²SCAN": -5.8, "r²SCAN": -6.0}, "slopes_of_the_formation_energy": {"meV_per_%_of_biaxial_strain": {"(0 0 1)": {"HSE06": 30, "DD-r²SCAN": 40, "r²SCAN": 38}}, "meV_per_%_of_strain_under_uniaxial_stress": {"[1 0 0]": {"HSE06": 52, "DD-r²SCAN": 62, "r²SCAN": 60}, "[0 1 0]": {"HSE06": -23, "DD-r²SCAN": -25, "r²SCAN": -24}}}}, {"charge": -3, "net_spin_μB": 0, "structure_in_HSE06": {"point_group_within_0.1_Å": "1", "in_words": "One H lies between the sites, with 1 Si at 1.75 Å, 1 Hf at 1.87 Å and 1 Hf at 2.24 Å. A site of O, which in the perfect crystal has 3 neighbours at a mean 2.00 Å, is empty, with 1 Si at 1.25 Å, 1 Hf at 1.44 Å and 1 Hf at 2.16 Å from its middle. The host's other largest moves are Hf by 0.69 Å and Si by 0.44 Å.", "nearest_atoms_Å": ["H -0.05 -0.54 0.09", "Si -0.74 0.61 -1.05", "Hf 1.48 0.54 0.13", "Hf -1.10 0.55 1.74"]}, "Bader_charges_and_volumes_in_HSE06": "H -0.62 e and 5.6 Å³", "elastic_dipole_eV": {"HSE06": [2.8, 8.8, 14.6, -1.4, -0.1, -0.2], "DD-r²SCAN": [2.0, 8.8, 14.5, -1.4, -0.3, -0.3], "r²SCAN": [1.7, 8.7, 13.7, -1.4, -0.2, -0.3]}, "relaxation_volume_Å3": {"HSE06": 5.3, "DD-r²SCAN": 4.8, "r²SCAN": 4.9}, "relaxation_volume_with_the_Fermi_level_at_the_conduction_band_Å3": {"HSE06": -6.5, "DD-r²SCAN": -6.8, "r²SCAN": -7.0}, "slopes_of_the_formation_energy": {"meV_per_%_of_biaxial_strain": {"(0 0 1)": {"HSE06": -27, "DD-r²SCAN": -19, "r²SCAN": -19}}, "meV_per_%_of_strain_under_uniaxial_stress": {"[1 0 0]": {"HSE06": 19, "DD-r²SCAN": 27, "r²SCAN": 28}, "[0 1 0]": {"HSE06": -45, "DD-r²SCAN": -45, "r²SCAN": -45}}}}], "levels": [{"transition": "(-1/-2)", "above_the_valence_band_eV": {"HSE06": 6.02, "DD-r²SCAN": 6.86, "r²SCAN": 5.13}, "growth_of_its_distance_from_the_valence_band_meV_per_GPa": {"HSE06": 23, "DD-r²SCAN": 21, "r²SCAN": 21}, "growth_of_its_distance_from_the_conduction_band_meV_per_GPa": {"HSE06": 2, "DD-r²SCAN": 3, "r²SCAN": 4}}, {"transition": "(-2/-3)", "above_the_valence_band_eV": {"HSE06": 6.52, "DD-r²SCAN": 7.46, "r²SCAN": 5.65}, "growth_of_its_distance_from_the_valence_band_meV_per_GPa": {"HSE06": 19, "DD-r²SCAN": 18, "r²SCAN": 18}, "growth_of_its_distance_from_the_conduction_band_meV_per_GPa": {"HSE06": 6, "DD-r²SCAN": 6, "r²SCAN": 6}}], "agreement_of_the_methods": "Each of the defect's volumes and slopes has 3 methods. Of the 19 that aren't close to zero, they agree on every sign, and their range is a median 9% of the largest size. They agree on the order of the charges' volumes.", "series_in_HSE06": {"hydrostatic_pressure": {"volume_change_%": [-1.5, 0.0, 1.5], "pressure_GPa": [3.61, 0.0, -3.33], "band_gap_eV": [7.323, 7.238, 7.152], "charge_-1": {"change_in_formation_energy_meV": [-40, 0, 19], "mean_distance_from_H_to_its_2_nearest_Hf_Å": [1.974, 1.973, 1.974], "mean_distance_from_an_empty_site_of_O_to_its_neighbours_Å": [1.803, 1.817, 1.83]}, "charge_-2": {"change_in_formation_energy_meV": [35, 0, -65], "mean_distance_from_H_to_its_2_nearest_Hf_Å": [1.947, 1.94, 1.933], "mean_distance_from_an_empty_site_of_O_to_its_neighbours_Å": [1.687, 1.695, 1.703]}, "charge_-3": {"change_in_formation_energy_meV": [96, 0, -133], "mean_distance_from_H_to_its_1_nearest_Si_Å": [1.735, 1.753, 1.771], "mean_distance_from_an_empty_site_of_O_to_its_neighbours_Å": [1.614, 1.618, 1.623]}, "(-1/-2)_above_the_valence_band_eV": [6.092, 6.017, 5.934], "(-2/-3)_above_the_valence_band_eV": [6.58, 6.518, 6.45]}, "biaxial_strain_on_(0 0 1)": {"strain_%": [-2.0, -1.0, 0.0, 1.0, 2.0], "stress_GPa": [-9.11, -4.33, 0.0, 3.88, 7.31], "volume_change_per_unit_strain": 1.39, "band_gap_eV": [7.374, 7.32, 7.238, 7.15, 7.062], "rise_of_the_valence_top_beyond_its_mean_slope_meV": [-2, 1, 0, 5, 11], "charge_-1": {"change_in_formation_energy_meV": [-246, -106, 0, 62, 85], "mean_distance_from_H_to_its_2_nearest_Hf_Å": [1.939, 1.956, 1.973, 1.99, 2.004], "mean_distance_from_an_empty_site_of_O_to_its_neighbours_Å": [1.803, 1.809, 1.817, 1.825, 1.835]}, "charge_-2": {"change_in_formation_energy_meV": [-142, -54, 0, 0, -40], "mean_distance_from_H_to_its_2_nearest_Hf_Å": [1.937, 1.938, 1.94, 1.941, 1.943], "mean_distance_from_an_empty_site_of_O_to_its_neighbours_Å": [1.694, 1.695, 1.695, 1.694, 1.692]}, "charge_-3": {"change_in_formation_energy_meV": [-36, -1, 0, -62, -169], "mean_distance_from_H_to_its_1_nearest_Si_Å": [1.724, 1.735, 1.753, 1.768, 1.787], "mean_distance_from_an_empty_site_of_O_to_its_neighbours_Å": [1.619, 1.619, 1.618, 1.618, 1.617]}, "(-1/-2)_above_the_valence_band_eV": [6.121, 6.07, 6.017, 5.956, 5.892], "(-2/-3)_above_the_valence_band_eV": [6.625, 6.571, 6.518, 6.455, 6.389]}, "uniaxial_stress_along_[1 0 0]_unless_another_is_named": {"strain_%": [-1.0, 0.0, 1.0], "stress_GPa": [-4.05, 0.0, 3.74], "volume_change_per_unit_strain": 0.66, "band_gap_eV": [7.277, 7.238, 7.197], "charge_-1": {"direction": ["[1 0 0]", null, "[0 1 0]"], "change_in_formation_energy_meV": [-104, 0, -22], "mean_distance_from_H_to_its_2_nearest_Hf_Å": [1.966, 1.973, 1.982], "mean_distance_from_an_empty_site_of_O_to_its_neighbours_Å": [1.811, 1.817, 1.818]}, "charge_-2": {"direction": ["[1 0 0]", null, "[0 1 0]"], "change_in_formation_energy_meV": [-68, 0, -33], "mean_distance_from_H_to_its_2_nearest_Hf_Å": [1.94, 1.94, 1.942], "mean_distance_from_an_empty_site_of_O_to_its_neighbours_Å": [1.694, 1.695, 1.694]}, "charge_-3": {"direction": ["[1 0 0]", null, "[0 1 0]"], "change_in_formation_energy_meV": [-38, 0, -59], "mean_distance_from_H_to_its_1_nearest_Si_Å": [1.754, 1.753, 1.769], "mean_distance_from_an_empty_site_of_O_to_its_neighbours_Å": [1.618, 1.618, 1.617]}, "(-1/-2)_above_the_valence_band_eV": [6.054, 6.017, 6.006], "(-2/-3)_above_the_valence_band_eV": [6.548, 6.518, 6.492]}}, "run_times": ["HSE06 relaxation and search for lower states of the perfect supercell, in the DFT code (180 atoms): 38 s on one H200.", "HSE06 relaxation and search for lower states, in the DFT code, 3 runs (180 atoms): 49 to 55 s each on one H200.", "HSE06 relaxations and searches for lower states under strain of the perfect supercell, in the DFT code, 4 runs (180 atoms): 69 to 143 s each on one H200.", "HSE06 relaxations and searches for lower states under strain, in the DFT code, 3 runs (180 atoms): 282 to 361 s each on one H200.", "DD-r²SCAN relaxation and search for lower states of the perfect supercell, in the DFT code (180 atoms): 55 s on one H200.", "DD-r²SCAN relaxation and search for lower states, in the DFT code, 3 runs (180 atoms): 76 to 78 s each on one H200.", "r²SCAN relaxation and search for lower states of the perfect supercell, in the DFT code (180 atoms): 201 s on 16 vCPUs (AMD EPYC).", "r²SCAN relaxation and search for lower states, in the DFT code, 3 runs (180 atoms): 407 to 687 s each on 16 vCPUs (AMD EPYC)."]}